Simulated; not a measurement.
{"property": "nucleation of a metal on a surface: a small cluster, flat against heaped", "metal": "Ag", "atoms": 4, "substrate": "graphene", "series": ["Ag clusters on graphene, by the number of atoms", "Clusters of 4 atoms on graphene, by the metal", "Clusters of 4 Ag atoms, by the substrate"], "slab": "It's one free-standing layer. Its cell has 50 atoms.", "method": "Plane-wave PAW DFT, with a dipole correction, a 4×4 k-mesh and 0.05 eV of Gaussian smearing, from which the energies are extrapolated to none. r²SCAN+rVV10 (cutoff 450 eV) chose the structures. PBEsol (420 eV) and rev-vdW-DF2 (420 eV) relaxed those again wherever they give a value, with no wider search. Each of these has its own lattice constant. In the DFT code each final energy had a search for lower electronic states with collinear spins, which doesn't try every magnetic order. There is no spin–orbit, zero-point or thermal term, and no vibrations were calculated. The free atom is in each method's lowest state, which needn't be the real atom's.", "search": "The learned potentials PET-MAD-S v1.6.0 and PET-OMat-S v1.0.0 (with D3) and a third one relaxed 450 random, grown and altered starts, and any that split or came within 4.3 Å of its periodic image was dropped. r²SCAN+rVV10 at 450 eV on a 2×2 k-mesh shifted off Γ began to relax 17 of their low structures, and went on with 8, of which 5 had the full settings. A potential also chose some of the relaxations' steps, but every structure here ends on DFT's own forces (at most 0.06 eV/Å, or 0.08 in the other relaxed methods).", "definitions": "A cluster is heaped if an atom sits on top of others, or stands over 1.2 Å above one and clearly further from the slab, so an upright one counts. Any other is called flat, and can be tilted, puckered or even three-dimensional. Either may be a saddle. One under which a bond of the slab has parted counts apart, as reacted. Reactions, alloying and defects weren't searched for. But for their difference, the energies are of the lower of flat and heaped, and a positive binding is a gain.", "known_errors": "This method missed our own marks against measurements. In r²SCAN+rVV10, dimers' binding on metals had a median error of 47% (0.09 eV; always guessing the measured median gives 34%), too strong in 6 of 14, with the right sign in 10 of 11 changes over 0.1 eV. Lone atoms' binding, nearly all on metals, had a median error of 26% (0.53 eV; always guessing the measured median gives 15%), too strong in 21 of 26, with the right sign in 48 of 62 changes over 0.1 eV. Whether the flat cluster of six is the lower gave the observed wetting in 50 of 59 pairs, and wrongly said 'wets' in 9 and 'does not wet' in 0, while guessing that metals alone are wetted gets 50. No nitride, silica or passivated face was among these. A search of twice the effort from another seed, on 25 random pairs of this sort, ended over 0.1 eV lower for 8 of 129 structures and as much higher for 1 (by at most 1.2 eV, or 11% of that one's binding against free atoms). It found 6 forms that the first hadn't, and missed 3. With a denser mesh (and a metal one layer thicker) or a wider sheet, the binding per atom of 12 clusters of four against free atoms moved by at most 0.09 eV (2%). Heaped less flat moved by at most 0.11 eV (10% of its mean size), but for one case whose new search missed the lowest heap, by 2.0 eV.", "energies_eV": {"heaped less flat, for the whole cluster (positive if flat is lower)": {"r²SCAN+rVV10": -0.09, "rev-vdW-DF2": -0.11}, "binding per atom, against lone adatoms": {"r²SCAN+rVV10": 1.2, "PBEsol": 1.35, "rev-vdW-DF2": 1.15}, "binding of the last atom, against a lone adatom": {"r²SCAN+rVV10": 1.75, "PBEsol": 1.96, "rev-vdW-DF2": 1.83}, "energy per atom over the bulk metal": {"r²SCAN+rVV10": 1.7, "PBEsol": 1.63, "rev-vdW-DF2": 1.43}, "binding per atom, against free atoms": {"r²SCAN+rVV10": 1.47, "PBEsol": 1.46, "rev-vdW-DF2": 1.33}, "binding against two clusters, of 2 and 2 atoms": {"r²SCAN+rVV10": 1.23, "PBEsol": 1.2, "rev-vdW-DF2": 1.01}}, "agreement_on_the_sign": {"heaped less flat, for the whole cluster (positive if flat is lower)": "all 2 methods agree", "binding per atom, against lone adatoms": "all 3 methods agree"}, "changes_of_form": ["In PBEsol the flat cluster became heaped.", "Of the flat structures that r²SCAN+rVV10 followed, 3 became heaped. So the one that is given may be barely stable, or a saddle."], "structures_in_r²SCAN+rVV10": {"surface_cell_ang": [[12.27, 0.0], [6.14, 10.63]], "flat": {"shape": "planar", "raised_atoms": 0, "distances_between_neighbours_ang": [2.59, 2.7, 2.7, 2.7, 2.7], "each_atom's_nearest_in_the_slab_ang": ["C 3.19, C 3.37, C 3.38", "C 3.33", "C 3.44", "C 3.32"], "heights_over_the_clean_slab's_highest_atom_but_H_ang": [3.1, 3.15, 3.23, 3.22], "largest_move_of_a_slab_atom_but_H_ang": 0.07, "bader_charge_e": 0.06, "atoms'_Hirshfeld_moments_muB": [0.0, 0.0, 0.0, 0.0], "moment_of_the_cell_muB": 0.0, "work_function_eV": 4.29, "binding_within_the_cluster_lifted_off_and_frozen_eV": 5.03, "binding_of_that_frozen_cluster_to_the_slab_eV": 0.75, "distance_to_its_periodic_image_ang": 8.1, "atoms_from_its_middle_ang": ["Ag 0.78 1.03 -0.07", "Ag -0.78 -1.03 -0.03", "Ag -1.88 1.44 0.06", "Ag 1.88 -1.43 0.04"], "nearest_slab_atoms_ang": ["C 1.32 0.83 -3.21", "C 2.55 -1.30 -3.20", "C 0.09 -1.30 -3.23", "C -1.13 -2.01 -3.19", "C 1.32 -2.01 -3.21", "C 0.09 0.12 -3.24", "C 1.32 2.24 -3.18", "C -1.14 0.83 -3.25", "C -1.14 2.24 -3.22", "C -2.36 -1.30 -3.19", "C -2.36 0.12 -3.22", "C -2.36 2.95 -3.20", "C 2.55 0.12 -3.20"]}, "heaped": {"shape": "planar", "raised_atoms": 2, "distances_between_neighbours_ang": [2.58, 2.68, 2.69, 2.7, 2.73], "each_atom's_nearest_in_the_slab_ang": ["C 4.98", "C 2.42, C 2.75", "C 4.04", "C 3.60"], "heights_over_the_clean_slab's_highest_atom_but_H_ang": [5.0, 2.44, 3.95, 3.55], "largest_move_of_a_slab_atom_but_H_ang": 0.02, "bader_charge_e": 0.03, "atoms'_Hirshfeld_moments_muB": [0.0, 0.0, 0.0, 0.0], "moment_of_the_cell_muB": 0.0, "work_function_eV": 4.21, "binding_within_the_cluster_lifted_off_and_frozen_eV": 5.03, "binding_of_that_frozen_cluster_to_the_slab_eV": 0.85, "distance_to_its_periodic_image_ang": 8.2, "atoms_from_its_middle_ang": ["Ag 0.13 -0.02 1.27", "Ag -0.14 0.01 -1.30", "Ag -1.91 1.39 0.21", "Ag 1.92 -1.38 -0.18"], "nearest_slab_atoms_ang": ["C -0.07 -0.10 -3.71", "C -1.31 0.61 -3.71", "C 1.16 0.61 -3.73", "C -0.07 -1.53 -3.73", "C -1.30 2.03 -3.73"]}}, "lone_adatom": {"binding_against_the_free_atom_eV": {"r²SCAN+rVV10": 0.27, "PBEsol": 0.1, "rev-vdW-DF2": 0.18}, "in_r²SCAN+rVV10": {"each_atom's_nearest_in_the_slab_ang": ["C 2.76, C 3.09, C 3.12, C 3.13"], "heights_over_the_clean_slab's_highest_atom_but_H_ang": [2.77], "largest_move_of_a_slab_atom_but_H_ang": 0.02, "bader_charge_e": 0.02, "atoms'_Hirshfeld_moments_muB": [0.9], "moment_of_the_cell_muB": 1.0, "work_function_eV": 4.39}}, "free_atom's_unpaired_electrons": {"r²SCAN+rVV10": 1.0, "PBEsol": 1.0, "rev-vdW-DF2": 1.0}, "bulk_metal_cohesive_energy_eV": {"r²SCAN+rVV10": 3.17, "PBEsol": 3.09, "rev-vdW-DF2": 2.77}, "clean_slab_in_r²SCAN+rVV10": {"work_function_eV": 4.27}, "other_runs": "Those of the lone adatom, the clean slab and the other references are in this pair's record of two atoms, and each smaller cluster's in its own.", "run_times": ["relaxations with a learned potential, and not DFT, 5 runs (54 atoms): 1 to 17 s each on one shared H100.", "search for a cluster's structures on the learned potential PET-MAD-S v1.6.0 (54 atoms): 238 s on 8 vCPUs (Intel Xeon).", "search for a cluster's structures on the learned potential PET-OMat-S v1.0.0 (54 atoms): 245 s on 8 vCPUs (AMD EPYC).", "r²SCAN+rVV10 points of a first look at a cluster, in the DFT code, 5 runs (54 atoms): 50 to 175 s each on 8 vCPUs (AMD EPYC, Intel Xeon).", "r²SCAN+rVV10 points of a first look at a cluster (first steps chosen on PET-OMat-S v1.0.0, corrected to them), in the DFT code, 6 runs (54 atoms): 65 to 190 s each on 8 vCPUs (AMD EPYC, Intel Xeon).", "r²SCAN+rVV10 points of a first look at a cluster (first steps chosen on PET-MAD-S v1.6.0, corrected to them), in the DFT code, 6 runs (54 atoms): 57 to 205 s each on 8 vCPUs (AMD EPYC, Intel Xeon).", "r²SCAN+rVV10 points that relax a cluster (first steps chosen on PET-MAD-S v1.6.0, corrected to them), in the DFT code, 4 runs (54 atoms): 35 to 151 s each on 8 vCPUs (AMD EPYC).", "r²SCAN+rVV10 points that relax a cluster (first steps chosen on PET-OMat-S v1.0.0, corrected to them), in the DFT code, 3 runs (54 atoms): 33 to 102 s each on 8 vCPUs (AMD EPYC, Intel Xeon).", "r²SCAN+rVV10 points that relax a cluster, in the DFT code (54 atoms): 16 s on 8 vCPUs (AMD EPYC).", "r²SCAN+rVV10 points that relax a cluster, with the search for lower states (first steps chosen on PET-OMat-S v1.0.0, corrected to them), in the DFT code, 3 runs (54 atoms): 164 to 552 s each on 16 vCPUs (AMD EPYC, Intel Xeon).", "r²SCAN+rVV10 points that relax a cluster, with the search for lower states (first steps chosen on PET-MAD-S v1.6.0, corrected to them), in the DFT code, 2 runs (54 atoms): 146 to 395 s each on 16 vCPUs (AMD EPYC, Intel Xeon).", "PBEsol points that relax a cluster, with the search for lower states (first steps chosen on PET-MAD-S v1.6.0, corrected to them), in the DFT code, 2 runs (54 atoms): 78 to 243 s each on 16 vCPUs (AMD EPYC, Intel Xeon).", "rev-vdW-DF2 points that relax a cluster, with the search for lower states (first steps chosen on PET-MAD-S v1.6.0, corrected to them), in the DFT code, 2 runs (54 atoms): 122 to 190 s each on 16 vCPUs (Intel Xeon).", "r²SCAN+rVV10 single points of a cluster lifted off its slab, with the search for lower states, in the DFT code, 2 runs (4 atoms): 42 to 44 s each on 8 vCPUs (AMD EPYC)."]}